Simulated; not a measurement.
{"series": "Adsorption of Pt(MeCp)Me3 on hydroxylated (0001) faces of semiconductors", "what_changes": "the compound", "about": "These values are gathered from the members' own records, and the series may have further members that aren't given here. A pair of members is compared in the methods that have both. The methods disagree on it if two put it in opposite orders, each by more than any stated margin, and it's otherwise too close to tell if one is within that margin. Signs are counted likewise. A percentage is null where the mean size is within the margin. Agreement between methods doesn't show that they're right.", "quantities": [{"quantity": "adsorption energy, in eV", "methods_and_checks": ["Plane-wave PAW DFT, with one adsorbate in a periodic slab's cell. A learned potential proposed the poses, r²SCAN+rVV10 relaxed the best, and the other functionals took its lowest structure, which they relaxed again on metals and left as it was elsewhere, so another form may be lower in them. Each value is for the lowest structure found in which the adsorbate stays whole, counted from the clean slab and the free adsorbate, and is negative for binding. A member that reacted in every start, or in effect in its lowest structure, is missing. Reactions weren't searched for and no barrier was calculated, so a member with no remark on a lower product may be only metastable too. Members can also differ in their cell, as each one's coverage shows, and unlike surfaces in their slab's thickness and in how fully they're ended."], "members": [{"member": "4H-SiC(0001), with one OH on each top Si atom", "note": "1.0 per nm²; no bond to the surface; its class is unchecked against measurements", "r²SCAN+rVV10": -0.63, "rev-vdW-DF2": -0.53, "RPBE-D3": -0.61, "HSE06-D3": -0.68, "ωB97M-V": -0.7}, {"member": "GaN(0001), with OH on three in four of the top Ga atoms and H₂O on the rest", "note": "1.0 per nm²; no bond to the surface; counted from a metastable form of the clean slab; its class is unchecked against measurements", "r²SCAN+rVV10": -0.66, "rev-vdW-DF2": -0.52, "RPBE-D3": -0.6, "HSE06-D3": -0.69, "ωB97M-V": -0.71}, {"member": "hydroxylated wurtzite ZnO(0001), with 5.6 bridging OH per nm²", "note": "0.9 per nm²; Pt bonded to the surface's O at 2.17 Å, with 4 Pt–C bonds much stretched, with 4 Zn–O bonds of the slab opened; its class is unchecked against measurements; its own record has a doubt", "r²SCAN+rVV10": -1.52, "rev-vdW-DF2": -1.09, "RPBE-D3": -1.81, "HSE06-D3": -1.51, "ωB97M-V": -1.36}], "agreement": {"margin": 0.05, "all methods": {"on_each_member's_sign": {"agree": 3, "disagree": 0}, "on_each_pair's_order": {"agree": 2, "disagree": 0, "too_close_to_tell": 1}}, "rev-vdW-DF2 against r²SCAN+rVV10": {"on_each_member's_sign": {"agree": 3, "disagree": 0}, "on_each_pair's_order": {"agree": 2, "disagree": 0, "too_close_to_tell": 1}, "mean_difference": 0.223, "mean_absolute_difference_as_percent_of_the_mean_size": 23.8, "mean_absolute_difference_in_changes_between_members_as_percent_of_their_mean_size": 37.1}, "RPBE-D3 against r²SCAN+rVV10": {"on_each_member's_sign": {"agree": 3, "disagree": 0}, "on_each_pair's_order": {"agree": 2, "disagree": 0, "too_close_to_tell": 1}, "mean_difference": -0.07, "mean_absolute_difference_as_percent_of_the_mean_size": 13.2, "mean_absolute_difference_in_changes_between_members_as_percent_of_their_mean_size": 39.3}, "HSE06-D3 against r²SCAN+rVV10": {"on_each_member's_sign": {"agree": 3, "disagree": 0}, "on_each_pair's_order": {"agree": 2, "disagree": 0, "too_close_to_tell": 1}, "mean_difference": -0.0233, "mean_absolute_difference_as_percent_of_the_mean_size": 3.2, "mean_absolute_difference_in_changes_between_members_as_percent_of_their_mean_size": 6.7}, "ωB97M-V against r²SCAN+rVV10": {"on_each_member's_sign": {"agree": 3, "disagree": 0}, "on_each_pair's_order": {"agree": 2, "disagree": 0, "too_close_to_tell": 1}, "mean_difference": 0.0133, "mean_absolute_difference_as_percent_of_the_mean_size": 10.0, "mean_absolute_difference_in_changes_between_members_as_percent_of_their_mean_size": 25.8}}}]}